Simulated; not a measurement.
{"series": "Pairs of Li on a site of Ga with a defect on a site of N in wurtzite GaN, at the charge +1", "what_changes": "the partner", "about": "These values are gathered from the members' own records, and the series may have further members that aren't given here. A pair of members is compared in the methods that have both. The methods disagree on it if two put it in opposite orders, each by more than any stated margin, and it's otherwise too close to tell if one is within that margin. Signs are counted likewise. A percentage is null where the mean size is within the margin. Agreement between methods doesn't show that they're right.", "quantities": [{"quantity": "the relaxation volume with the Fermi level tied to the conduction band's edge, in Å³", "methods_and_checks": ["Plane-wave PAW DFT, from supercells' stresses, with each method on its own lattice. Against measurements, and as a share of their mean size, HSE06 missed the volumes of 12 dopants in Si, Ge, GaAs and diamond by 20% on average, the pressure shifts of 16 levels in Si, Ge, GaAs and InP by 19%, and the traceless dipoles of 6 defects in Si and diamond by 26%, with every clear sign right. Most of those levels' shifts are largely the band's own. No other host was checked, and so no oxide or nitride."], "members": [{"member": "F on a site of N", "HSE06": 12.2, "DD-r²SCAN": 11.7, "HSEsol": 11.4}, {"member": "O on a site of N", "HSE06": 9.5, "DD-r²SCAN": 9.3, "HSEsol": 8.6}, {"member": "S on a site of N", "HSE06": 18.8, "DD-r²SCAN": 18.7, "HSEsol": 17.8}, {"member": "a vacancy of N", "HSE06": 14.5, "DD-r²SCAN": 14.1, "r²SCAN": 13.9}], "agreement": {"margin": 0.7, "all methods": {"on_each_member's_sign": {"agree": 4, "disagree": 0}, "on_each_pair's_order": {"agree": 6, "disagree": 0}}, "DD-r²SCAN against HSE06": {"on_each_member's_sign": {"agree": 4, "disagree": 0}, "on_each_pair's_order": {"agree": 6, "disagree": 0}, "mean_difference": -0.3, "mean_absolute_difference_as_percent_of_the_mean_size": 2.2, "mean_absolute_difference_in_changes_between_members_as_percent_of_their_mean_size": 4.6}, "HSEsol against HSE06": {"on_each_member's_sign": {"agree": 3, "disagree": 0}, "on_each_pair's_order": {"agree": 3, "disagree": 0}, "mean_difference": -0.9, "mean_absolute_difference_as_percent_of_the_mean_size": 6.7, "mean_absolute_difference_in_changes_between_members_as_percent_of_their_mean_size": 2.2}}}]}